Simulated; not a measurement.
{"series": "Adsorption of compounds of Zr on Ir(111), with a quarter layer of O in fcc hollows (2×2)", "what_changes": "the ligands", "about": "These values are gathered from the members' own records, and the series may have further members that aren't given here. A pair of members is compared in the methods that have both. The methods disagree on it if two put it in opposite orders, each by more than any stated margin, and it's otherwise too close to tell if one is within that margin. Signs are counted likewise. A percentage is null where the mean size is within the margin. Agreement between methods doesn't show that they're right.", "quantities": [{"quantity": "adsorption energy, in eV", "methods_and_checks": ["Plane-wave PAW DFT, with one adsorbate in a periodic slab's cell. A learned potential proposed the poses, r²SCAN+rVV10 relaxed the best, and the other functionals took its lowest structure, which they relaxed again on metals and left as it was elsewhere, so another form may be lower in them. Each value is for the lowest structure found in which the adsorbate stays whole, counted from the clean slab and the free adsorbate, and is negative for binding. A member that reacted in every start, or in effect in its lowest structure, is missing. Reactions weren't searched for and no barrier was calculated, so a member with no remark on a lower product may be only metastable too. Members can also differ in their cell, as each one's coverage shows, and unlike surfaces in their slab's thickness and in how fully they're ended."], "members": [{"member": "ZrCl4", "note": "1.0 per nm²; Zr bonded to the surface's Ir at 2.80 Å; its class is unchecked against measurements", "r²SCAN+rVV10": -2.55, "rev-vdW-DF2": -2.1, "vdW-DF2": -1.32}, {"member": "Zr(NMe2)4", "note": "1.0 per nm²; Zr bonded to the surface's Ir at 2.79 Å; its class is unchecked against measurements", "r²SCAN+rVV10": -3.92, "rev-vdW-DF2": -3.24, "vdW-DF2": -2.25}, {"member": "ZrCp(NMe2)3", "note": "1.0 per nm²; Zr bonded to the surface's O at 2.29 Å; its class is unchecked against measurements", "r²SCAN+rVV10": -2.47, "rev-vdW-DF2": -2.0, "vdW-DF2": -1.3}], "agreement": {"margin": 0.05, "all methods": {"on_each_member's_sign": {"agree": 3, "disagree": 0}, "on_each_pair's_order": {"agree": 2, "disagree": 0, "too_close_to_tell": 1}}, "rev-vdW-DF2 against r²SCAN+rVV10": {"on_each_member's_sign": {"agree": 3, "disagree": 0}, "on_each_pair's_order": {"agree": 3, "disagree": 0}, "mean_difference": 0.533, "mean_absolute_difference_as_percent_of_the_mean_size": 17.9, "mean_absolute_difference_in_changes_between_members_as_percent_of_their_mean_size": 15.9}, "vdW-DF2 against r²SCAN+rVV10": {"on_each_member's_sign": {"agree": 3, "disagree": 0}, "on_each_pair's_order": {"agree": 2, "disagree": 0, "too_close_to_tell": 1}, "mean_difference": 1.36, "mean_absolute_difference_as_percent_of_the_mean_size": 45.5, "mean_absolute_difference_in_changes_between_members_as_percent_of_their_mean_size": 34.5}}}]}